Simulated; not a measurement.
{"subject": "Diffusion of F along the coincidence interface of Rh(111) with N-terminated wurtzite AlN(000-1)", "series": ["Solutes and the host's own atoms diffusing along the coincidence interface of Rh(111) with N-terminated wurtzite AlN(000-1), in which the moving element changes", "Diffusion of F along interfaces of Rh (fcc), in which the liner or cap changes"], "method": "Plane-wave PAW r²SCAN, at a cutoff of 570 eV, with no spin–orbit coupling, zero-point energy, tunnelling or entropy. The periodic cell has 156 sites and one defect, 9.3 Å from its images. Its size is fixed, as are the atoms at its second interface, 15.3 Å away through the Rh and 10.3 Å on the other side. The perfect crystal's cell has 108 sites, and meshes that are about as dense. A learned potential proposed the defect's forms and the hops between them, some of several atoms at once, from 4.5 Å into the Rh, where heights are negative, to 1.0 Å beyond the interface. The guest wasn't tried on the sites of the AlN or inside that, where it may lie lower. An optimiser of ours then relaxed on r²SCAN's forces the forms that might be lowest, and the forms and saddles of the lowest routes, aiming at 0.03 eV/Å, on 6 k-points and with a Gaussian smearing of 0.25 eV. Those runs had no spin. It passed by those of the host's hops that the potential, corrected by the case's DFT results, put about 0.3 eV or more under their route's top. Hops in which atoms pass from site to site in a ring round the cell were left out. Each relaxed hop was traced from end to end, in steps that move no atom by more than about 1 Å, so a short one may have no points but its ends and its top. No frequencies were calculated. Each energy is a single point on 30 k-points, with a search for lower electronic states, extrapolated from a smearing of 0.15 eV. There the program solves a few k-points and interpolates to the rest, and the search's trials take a coarser mesh. The other methods are such single points on r²SCAN's deciding structures, on 30 k-points, scaled to their own volume of Rh: PBEsol (510 eV, lengths × 0.9943) and RPBE (510 eV, lengths × 1.0142). Lengths, charges and moments are r²SCAN's. A route is a chain of hops that carries F on without end, at least partly along the named direction, and its migration barrier is its highest point over that defect's lowest form. A guest and its vacancy or extra atom travel together, within about half the cell's width, so routes on which they part are left out. Each activation energy counts from the lowest state in its own cell, so where the interface binds the mover it can have a higher one than the crystal and still carry more. An activation energy adds the cost of forming that defect from the lowest state of F in the same cell, with the host's atoms taken from or given to the perfect crystal.", "known_errors": "In random cases without a gap, a second search, twice as hard and on another potential, changed the easiest direction's value by 0.03 eV on average (2% of the mean value), and by over 0.1 eV in 4 of 32, and the other direction's by 0.02 eV on average (1% of the mean value), and by over 0.1 eV in 3 of 32. In tests, mostly of metals' grain boundaries, a new search in a cell of about twice the area changed the easiest direction's value by 0.15 eV on average (8% of the mean value), and by over 0.1 eV in 7 of 12, and the other direction's by 0.13 eV on average (6% of the mean value), and by over 0.1 eV in 3 of 11. One ordered boundary or interface at 0 K isn't a real one, which is more disordered and has many routes.", "lab_check": "This sort missed its lab check, of activation energies along wires' interfaces. Differences between liners or caps were off by 0.39 eV, or 128% of their measured size. Real liners and caps are often amorphous, and ours are crystals.", "clean_interface": {"method": "r²SCAN", "surface_cells_of_wire_and_partner": [4, 3], "angle_between_their_shortest_lattice_vectors_deg": 30.0, "wire_strain_percent": 0, "partner_principal_strains_percent": [-0.1, -0.1], "wire_thickness_A": 15.3, "partner_thickness_A": 10.3, "wire_atoms_in_a_full_layer": 12, "wire_atoms_added_at_the_interface": 0, "wires_outer_layers": [{"atoms": 12, "spacing_from_the_partners_first_layer_A": 2.05}], "pairs_across_the_interface": {"Rh-Al": {"shortest_A": 2.76, "within_3.16_A": {"pairs_per_nm2": 12.0, "mean_A": 2.76}}, "Rh-N": {"shortest_A": 2.16, "within_2.56_A": {"pairs_per_nm2": 12.0, "mean_A": 2.16}}}, "work_of_separation_J_m2": 3.17, "work_of_parting_one_layer_within_the_wire_J_m2": 4.23, "found_by": "learned potentials' searches over translations and the number of the wire's atoms, with the lowest forms relaxed in r²SCAN. The orientation and termination were chosen, and the interface was kept sharp."}, "doubts": ["Some of these results are doubtful; see the notes after them."], "in_the_perfect_crystal": [{"defect": "F on a site", "searched": {"PET-MAD": {"starts": 5, "forms": 1}, "r²SCAN": {"forms": 1}}, "forms": [{"form": "A", "F": {"neighbours_A": {"Rh": [2.3, 2.32, 2.32]}, "next_atom_beyond_those_A": 2.74, "Voronoi_volume_A3": 13.7, "from_the_nearest_Rh_site_A": 0.54, "Bader_charge_e": -0.68}, "over_the_lowest_form_eV": {"r²SCAN": 0.0}}], "lowest_form_over_the_lowest_state_of_F_here_eV": {"r²SCAN": 0.0, "PBEsol": 0.0, "RPBE": 0.0}}, {"defect": "F in place of Rh, with one Rh vacancy", "searched": {"PET-MAD": {"starts": 24, "forms": 8, "paths": 136}, "r²SCAN": {"forms": 1, "paths": 1}}, "forms": [{"form": "A", "F": {"neighbours_A": {"Rh": [2.29, 2.3, 2.31, 2.32]}, "next_atom_beyond_those_A": 3.01, "Voronoi_volume_A3": 16.3, "from_the_nearest_Rh_site_A": 1.34, "Bader_charge_e": -0.68}, "emptiest_Rh_site_before_it_was_emptied": {"neighbours_A": {"Rh": [2.69, 2.69, 2.69, 2.69, 2.69, 2.69, 2.69, 2.69, 2.69, 2.69, 2.69, 2.69]}, "next_atom_beyond_those_A": 3.8, "Voronoi_volume_A3": 13.7}, "nearest_atom_to_that_site_now_A": 1.34, "F_to_that_A": 1.34, "over_the_lowest_form_eV": {"r²SCAN": 0.0}}], "lowest_form_over_the_lowest_state_of_F_here_eV": {"r²SCAN": 0.72, "PBEsol": 0.96, "RPBE": 0.68}, "main_hops": [{"hop": 1, "between_forms": ["A", "A"], "atoms_that_move_A": [["Rh", 2.65], ["F", 1.34]], "F_at_the_top": {"neighbours_A": {"Rh": [2.11, 2.43, 2.5, 2.51, 2.57, 2.66, 2.73, 2.77, 2.79]}, "next_atom_beyond_those_A": 2.96, "Voronoi_volume_A3": 12.9, "Bader_charge_e": -0.69}, "top_over_its_two_ends_eV": {"r²SCAN": [1.91, 1.91]}, "top_over_the_lowest_form_eV": {"r²SCAN": 1.91}}], "lowest_route_in_any_direction": {"hops_in_a_repeat": 2, "repeat_A": 2.69, "highest_hop": 1, "migration_barrier_eV": {"r²SCAN": 1.91, "PBEsol": 2.0, "RPBE": 1.81}}}, {"defect": "F as an interstitial", "searched": {"PET-MAD": {"starts": 23, "forms": 2, "paths": 8}, "r²SCAN": {"forms": 2, "paths": 1}}, "forms": [{"form": "A", "F": {"neighbours_A": {"Rh": [1.99, 1.99, 1.99, 1.99]}, "next_atom_beyond_those_A": 3.15, "Voronoi_volume_A3": 11.0, "Bader_charge_e": -0.65}, "over_the_lowest_form_eV": {"r²SCAN": 0.0}}, {"form": "B", "F": {"neighbours_A": {"Rh": [2.13, 2.14, 2.14, 2.16, 2.16, 2.17]}, "next_atom_beyond_those_A": 3.24, "Voronoi_volume_A3": 9.9, "Bader_charge_e": -0.7}, "over_the_lowest_form_eV": {"r²SCAN": 1.04}}], "lowest_form_over_the_lowest_state_of_F_here_eV": {"r²SCAN": 1.42, "PBEsol": 1.62, "RPBE": 1.52}, "main_hops": [{"hop": 1, "between_forms": ["A", "B"], "atoms_that_move_A": [["F", 1.67]], "F_at_the_top": {"neighbours_A": {"Rh": [2.13, 2.14, 2.14, 2.16, 2.16, 2.17]}, "next_atom_beyond_those_A": 3.24, "Voronoi_volume_A3": 9.9, "Bader_charge_e": -0.7}, "top": "Its higher end, as no barrier was found between the two.", "top_over_its_two_ends_eV": {"r²SCAN": [1.04, 0.0]}, "top_over_the_lowest_form_eV": {"r²SCAN": 1.04}}], "lowest_route_in_any_direction": {"hops_in_a_repeat": 2, "repeat_A": 2.69, "highest_hop": 1, "migration_barrier_eV": {"r²SCAN": 1.04, "PBEsol": 0.84, "RPBE": 0.8}}}], "at_the_interface": [{"defect": "F on a site", "searched": {"PET-MAD": {"starts": 20, "forms": 4}, "r²SCAN": {"forms": 2}}, "forms": [{"form": "A", "F": {"height_A": -0.7, "neighbours_A": {"Al": [1.95], "Rh": [2.25, 2.4, 2.5], "N": [2.52, 2.54, 2.57]}, "next_atom_beyond_those_A": 2.77, "Voronoi_volume_A3": 12.6, "from_the_nearest_Rh_site_A": 0.87, "Bader_charge_e": -0.79}, "over_the_lowest_form_eV": {"r²SCAN": 0.0}}]}, {"defect": "F in place of Rh, with one Rh vacancy", "searched": {"PET-MAD": {"starts": 96, "forms": 62, "paths": 275}, "r²SCAN": {"forms": 7, "paths": 8, "further_tops_looked_at": 10}}, "forms": [{"form": "A", "F": {"height_A": -0.81, "neighbours_A": {"Al": [2.02], "Rh": [2.23, 2.23]}, "next_atom_beyond_those_A": 2.52, "Voronoi_volume_A3": 14.9, "from_the_nearest_Rh_site_A": 1.19, "Bader_charge_e": -0.77}, "emptiest_Rh_site_before_it_was_emptied": {"height_A": -1.1, "neighbours_A": {"Rh": [2.57, 2.57, 2.57, 2.61, 2.61, 2.61, 2.81, 2.81, 2.81], "N": [2.79, 2.79, 2.79], "Al": [3.21, 3.21, 3.21]}, "next_atom_beyond_those_A": 3.74, "Voronoi_volume_A3": 13.8}, "nearest_atom_to_that_site_now_A": 1.66, "F_to_that_A": 1.66, "over_the_lowest_form_eV": {"r²SCAN": 0.0}}, {"form": "B", "F": {"height_A": -0.95, "neighbours_A": {"Rh": [2.19, 2.2, 2.33, 2.53], "N": [2.58, 2.59]}, "next_atom_beyond_those_A": 2.77, "Voronoi_volume_A3": 13.2, "from_the_nearest_Rh_site_A": 0.62, "Bader_charge_e": -0.67}, "emptiest_Rh_site_before_it_was_emptied": {"height_A": -1.1, "neighbours_A": {"Rh": [2.57, 2.57, 2.57, 2.61, 2.61, 2.61, 2.81, 2.81, 2.81], "N": [2.79, 2.79, 2.79], "Al": [3.21, 3.21, 3.21]}, "next_atom_beyond_those_A": 3.74, "Voronoi_volume_A3": 13.8}, "nearest_atom_to_that_site_now_A": 2.34, "F_to_that_A": 5.09, "over_the_lowest_form_eV": {"r²SCAN": 0.72}}], "lowest_form_over_the_lowest_state_of_F_here_eV": {"r²SCAN": 0.0, "PBEsol": 0.0, "RPBE": 0.0}, "main_hops": [{"hop": 1, "between_forms": ["one that isn't listed", "one that isn't listed"], "atoms_that_move_A": [["F", 3.11], ["Rh", 1.57]], "F_at_the_top": {"height_A": -0.98, "neighbours_A": {"Rh": [2.06, 2.3]}, "next_atom_beyond_those_A": 2.53, "Voronoi_volume_A3": 13.7, "Bader_charge_e": -0.7}, "top_over_the_lowest_form_eV": {"r²SCAN": 1.54}}, {"hop": 2, "between_forms": ["B", "A"], "atoms_that_move_A": [["Rh", 2.7], ["Rh", 2.45], ["F", 1.04]], "F_at_the_top": {"height_A": -1.05, "neighbours_A": {"Rh": [2.16, 2.21, 2.37], "N": [2.59, 2.72]}, "next_atom_beyond_those_A": 2.74, "Voronoi_volume_A3": 13.9, "Bader_charge_e": -0.69}, "top_over_its_two_ends_eV": {"r²SCAN": [0.94, 1.65]}, "top_over_the_lowest_form_eV": {"r²SCAN": 1.65}}], "lowest_route_along_[-101]": {"hops_in_a_repeat": 7, "repeat_A": {"[-101]": 5.38, "[1-21]": 0.0}, "highest_hop": 2, "migration_barrier_eV": {"r²SCAN": 1.65, "PBEsol": 1.92, "RPBE": 1.59}}, "lowest_route_along_[1-21]": {"hops_in_a_repeat": 7, "repeat_A": {"[-101]": 2.69, "[1-21]": 4.66}, "highest_hop": 2, "migration_barrier_eV": {"r²SCAN": 1.65, "PBEsol": 1.92, "RPBE": 1.59}}}, {"defect": "F as an interstitial", "not_calculated": "The learned potential put this defect's forms, and any routes that it found, over 1 eV above another's."}], "result": {"in the perfect crystal": {"carried_in_r²SCAN_by": "F as an interstitial", "activation_energy_eV": {"r²SCAN": 2.46, "PBEsol": 2.47, "RPBE": 2.32}}, "along [-101]": {"carried_in_r²SCAN_by": "F in place of Rh, with one Rh vacancy", "activation_energy_eV": {"r²SCAN": 1.65, "PBEsol": 1.92, "RPBE": 1.59}}, "along [1-21]": {"carried_in_r²SCAN_by": "F in place of Rh, with one Rh vacancy", "activation_energy_eV": {"r²SCAN": 1.65, "PBEsol": 1.92, "RPBE": 1.59}}, "segregation_energy_eV_negative_if_bound": {"r²SCAN": -2.02, "PBEsol": -1.87, "RPBE": -2.03}, "easiest_top_over_the_lowest_state_in_the_perfect_crystal_eV": {"r²SCAN": -0.37, "PBEsol": 0.04, "RPBE": -0.44}, "easiest_direction_less_the_perfect_crystal_eV": {"r²SCAN": -0.81, "PBEsol": -0.55, "RPBE": -0.73}, "agreement": "The methods agree on the sign. In r²SCAN, PBEsol and RPBE the activation energy is lower along the interface. They span 0.26 eV, or 32% of the largest.", "with_the_segregation_energy_counted": {"about": "That difference plus the segregation energy is the change in the activation energy of the flux of F, while it's dilute and in equilibrium with the perfect crystal. A strongly bound one soon fills its sites, and then gains less.", "easiest_direction_less_the_perfect_crystal_eV": {"r²SCAN": -2.83, "PBEsol": -2.42, "RPBE": -2.76}, "agreement": "The methods agree on the sign. In r²SCAN, PBEsol and RPBE that flux has a lower activation energy along the interface. They span 0.41 eV, or 14% of the largest."}, "log10_rates": {"about": "The common logarithm of (kT/h) exp(−E/kT), per second, with that activation energy as E. The prefactor is assumed, and entropies and correlation are left out, so it may be off by a few powers of ten.", "at_100_C": {"easiest direction": {"r²SCAN": -9.4, "PBEsol": -13.0, "RPBE": -8.6, "spread": 4.4}, "perfect crystal": {"r²SCAN": -20.3, "PBEsol": -20.5, "RPBE": -18.4, "spread": 2.1}}, "at_400_C": {"easiest direction": {"r²SCAN": 0.8, "PBEsol": -1.2, "RPBE": 1.2, "spread": 2.4}, "perfect crystal": {"r²SCAN": -5.3, "PBEsol": -5.3, "RPBE": -4.2, "spread": 1.1}}}}, "structures": {"of": "F in place of Rh, with one Rh vacancy, at the interface, relaxed in r²SCAN", "cell_A": [[8.0621, 4.6546, 0.0], [-8.0621, 4.6546, 0.0], [0.0, 0.0, 25.6194]], "interface_at_z_A": 12.81, "symbols": "N N N Al Al Al N N N Al Al Al N N N Al Al Al Rh Rh Rh Rh Rh Rh Rh Rh Rh Rh Rh Rh N N N Al Al Al N N N Al Al Al N N N Al Al Al N N N Al Al Al N N N Al Al Al N N N Al Al Al N N N Al Al Al N N N Al Al Al N N N Al Al Al Rh Rh Rh Rh Rh Rh Rh Rh Rh Rh Rh Rh Rh Rh Rh Rh Rh Rh Rh Rh Rh Rh Rh Rh Rh Rh Rh Rh Rh Rh Rh Rh Rh Rh Rh Rh Rh Rh Rh Rh Rh Rh Rh Rh Rh Rh Rh Rh Rh Rh Rh Rh Rh Rh Rh Rh Rh Rh Rh Rh Rh Rh Rh Rh Rh Rh Rh Rh Rh Rh F", "lowest_form_A": [[1.8, 0.0, 21.26], [4.48, 1.54, 21.26], [1.78, 3.1, 21.26], [-0.02, 3.1, 21.89], [2.7, 4.63, 21.89], [2.7, 1.57, 21.89], [-0.89, 4.66, 21.26], [1.8, 6.2, 21.26], [-0.9, 7.75, 21.26], [-2.71, 7.75, 21.89], [0.01, 9.29, 21.89], [0.01, 6.22, 21.89], [4.48, 4.66, 21.26], [7.17, 6.2, 21.26], [4.47, 7.75, 21.26], [2.67, 7.75, 21.89], [5.39, 9.29, 21.89], [5.39, 6.22, 21.89], [0.9, 3.1, 24.29], [2.24, 0.77, 24.29], [4.92, 0.77, 24.29], [3.58, 3.1, 24.24], [-1.79, 7.76, 24.29], [-0.45, 5.42, 24.29], [2.24, 5.43, 24.29], [0.9, 7.75, 24.24], [3.59, 7.76, 24.29], [4.93, 5.42, 24.29], [7.61, 5.43, 24.29], [6.27, 7.75, 24.24], [-0.19, 3.1, 13.76], [-0.06, 0.01, 13.84], [2.62, 1.47, 13.8], [-0.98, 4.65, 14.4], [4.4, 1.57, 14.37], [1.69, 3.1, 14.0], [-0.95, 4.65, 16.3], [4.42, 1.56, 16.28], [1.73, 3.1, 16.15], [-0.03, 3.1, 16.83], [2.62, 4.62, 16.81], [2.62, 1.57, 16.82], [-0.02, 3.1, 18.76], [2.66, 4.64, 18.74], [2.66, 1.56, 18.75], [-0.92, 4.65, 19.35], [4.45, 1.55, 19.35], [1.76, 3.1, 19.35], [-2.72, 7.74, 13.81], [-2.77, 4.68, 13.88], [-0.07, 6.18, 13.85], [-3.65, 9.28, 14.36], [1.73, 6.21, 14.38], [-0.95, 7.75, 14.38], [-3.64, 9.29, 16.27], [1.74, 6.21, 16.28], [-0.94, 7.75, 16.29], [-2.73, 7.75, 16.87], [-0.04, 9.3, 16.88], [-0.04, 6.2, 16.88], [-2.71, 7.75, 18.77], [-0.02, 9.3, 18.78], [-0.02, 6.2, 18.78], [-3.61, 9.3, 19.35], [1.77, 6.19, 19.35], [-0.92, 7.75, 19.36], [2.65, 7.75, 13.83], [2.63, 4.72, 13.8], [5.3, 6.17, 13.87], [1.73, 9.28, 14.39], [7.08, 6.19, 14.41], [4.44, 7.75, 14.39], [1.74, 9.29, 16.29], [7.11, 6.2, 16.3], [4.44, 7.75, 16.29], [2.65, 7.75, 16.88], [5.32, 9.31, 16.87], [5.32, 6.19, 16.87], [2.66, 7.75, 18.78], [5.35, 9.31, 18.77], [5.35, 6.2, 18.77], [1.77, 9.31, 19.35], [7.14, 6.2, 19.35], [4.45, 7.75, 19.36], [2.28, 2.31, 0.85], [0.92, 4.65, 0.86], [-1.79, 4.65, 0.85], [-0.42, 2.34, 0.85], [3.63, 1.55, 3.05], [2.28, 3.87, 3.04], [-0.41, 3.88, 3.04], [0.94, 1.54, 3.04], [-0.39, 0.77, 5.26], [3.65, 3.1, 5.24], [0.96, 3.09, 5.24], [2.3, 0.77, 5.25], [-1.71, 4.65, 7.45], [-0.36, 2.32, 7.44], [2.32, 2.32, 7.44], [0.97, 4.65, 7.44], [-0.32, 3.89, 9.64], [1.0, 1.54, 9.65], [3.71, 1.55, 9.65], [2.35, 3.86, 9.57], [2.45, 0.93, 11.8], [-0.35, 0.6, 11.82], [6.04, 3.07, 11.82], [-0.41, 6.96, 0.85], [-1.77, 9.3, 0.86], [-4.47, 9.3, 0.85], [-3.1, 7.0, 0.85], [0.94, 6.2, 3.04], [-0.41, 8.52, 3.05], [-3.1, 8.53, 3.04], [-1.75, 6.2, 3.04], [-3.06, 5.43, 5.25], [0.96, 7.76, 5.25], [-1.73, 7.75, 5.24], [-0.38, 5.42, 5.25], [-4.4, 9.31, 7.44], [-3.06, 6.98, 7.45], [-0.38, 6.98, 7.45], [-1.71, 9.3, 7.45], [-3.07, 8.55, 9.64], [-1.72, 6.2, 9.67], [1.03, 6.18, 9.64], [-0.39, 8.49, 9.64], [-0.33, 5.6, 11.83], [-2.9, 5.19, 11.85], [0.98, 7.76, 11.72], [4.97, 6.96, 0.85], [3.61, 9.3, 0.86], [0.9, 9.3, 0.86], [2.27, 7.0, 0.85], [6.32, 6.2, 3.04], [4.97, 8.52, 3.05], [2.28, 8.53, 3.05], [3.63, 6.2, 3.04], [2.3, 5.43, 5.23], [6.33, 7.75, 5.24], [3.65, 7.76, 5.26], [4.98, 5.42, 5.25], [0.98, 9.3, 7.44], [2.32, 6.97, 7.44], [5.01, 6.98, 7.44], [3.67, 9.3, 7.45], [2.33, 8.56, 9.62], [3.7, 6.2, 9.65], [6.42, 6.22, 9.66], [5.04, 8.48, 9.68], [3.47, 7.74, 11.83], [5.13, 5.67, 11.83], [2.48, 5.26, 11.8], [6.84, 7.73, 11.86], [1.95, 3.1, 12.0]], "top_of_the_easiest_route_A": [[1.8, 0.0, 21.26], [4.48, 1.54, 21.26], [1.78, 3.1, 21.26], [-0.02, 3.1, 21.89], [2.7, 4.63, 21.89], [2.7, 1.57, 21.89], [-0.89, 4.66, 21.26], [1.8, 6.2, 21.26], [-0.9, 7.75, 21.26], [-2.71, 7.75, 21.89], [0.01, 9.29, 21.89], [0.01, 6.22, 21.89], [4.48, 4.66, 21.26], [7.17, 6.2, 21.26], [4.47, 7.75, 21.26], [2.67, 7.75, 21.89], [5.39, 9.29, 21.89], [5.39, 6.22, 21.89], [0.9, 3.1, 24.29], [2.24, 0.77, 24.29], [4.92, 0.77, 24.29], [3.58, 3.1, 24.24], [-1.79, 7.76, 24.29], [-0.45, 5.42, 24.29], [2.24, 5.43, 24.29], [0.9, 7.75, 24.24], [3.59, 7.76, 24.29], [4.93, 5.42, 24.29], [7.61, 5.43, 24.29], [6.27, 7.75, 24.24], [0.1, 3.07, 13.83], [0.14, -0.08, 13.9], [2.75, 1.54, 13.87], [-0.83, 4.61, 14.37], [4.55, 1.54, 14.38], [1.88, 3.12, 14.37], [-0.84, 4.62, 16.28], [4.54, 1.53, 16.29], [1.86, 3.09, 16.29], [0.06, 3.08, 16.87], [2.74, 4.65, 16.86], [2.75, 1.54, 16.88], [0.03, 3.09, 18.77], [2.72, 4.64, 18.77], [2.72, 1.54, 18.78], [-0.87, 4.64, 19.36], [4.51, 1.54, 19.36], [1.82, 3.09, 19.36], [-2.57, 7.72, 13.88], [-2.63, 4.64, 13.79], [0.05, 6.16, 13.87], [-3.53, 9.27, 14.31], [1.84, 6.22, 14.39], [-0.8, 7.71, 14.42], [-3.53, 9.29, 16.25], [1.84, 6.2, 16.3], [-0.83, 7.73, 16.32], [-2.64, 7.74, 16.86], [0.07, 9.28, 16.88], [0.05, 6.18, 16.88], [-2.66, 7.75, 18.77], [0.04, 9.29, 18.78], [0.03, 6.19, 18.78], [-3.55, 9.3, 19.36], [1.82, 6.19, 19.36], [-0.87, 7.74, 19.35], [2.8, 7.73, 13.84], [2.72, 4.7, 13.83], [5.52, 6.14, 13.79], [1.92, 9.27, 14.42], [7.31, 6.15, 14.37], [4.58, 7.71, 14.34], [1.87, 9.28, 16.31], [7.24, 6.18, 16.28], [4.56, 7.72, 16.25], [2.76, 7.73, 16.88], [5.43, 9.28, 16.86], [5.44, 6.17, 16.85], [2.73, 7.74, 18.78], [5.41, 9.29, 18.77], [5.41, 6.19, 18.76], [1.83, 9.3, 19.36], [7.2, 6.19, 19.36], [4.51, 7.74, 19.36], [2.22, 2.31, 0.84], [0.87, 4.66, 0.86], [-1.84, 4.66, 0.85], [-0.47, 2.35, 0.84], [3.54, 1.56, 3.04], [2.19, 3.88, 3.04], [-0.5, 3.89, 3.04], [0.85, 1.56, 3.02], [-0.53, 0.79, 5.24], [3.51, 3.11, 5.24], [0.82, 3.12, 5.24], [2.16, 0.79, 5.23], [-1.89, 4.66, 7.42], [-0.54, 2.35, 7.42], [2.14, 2.33, 7.43], [0.81, 4.68, 7.43], [-0.55, 3.94, 9.61], [0.77, 1.55, 9.69], [3.52, 1.58, 9.6], [2.1, 3.87, 9.59], [0.63, 3.15, 11.8], [2.37, 1.26, 11.86], [0.43, -0.31, 11.86], [-0.46, 6.97, 0.85], [-1.82, 9.31, 0.86], [-4.53, 9.31, 0.84], [-3.16, 7.0, 0.84], [0.85, 6.22, 3.04], [-0.5, 8.54, 3.04], [-3.19, 8.55, 3.03], [-1.84, 6.22, 3.03], [-3.21, 5.45, 5.24], [0.83, 7.77, 5.24], [-1.86, 7.77, 5.22], [-0.52, 5.44, 5.25], [-4.58, 9.33, 7.41], [-3.22, 7.0, 7.42], [-0.55, 7.0, 7.43], [-1.9, 9.33, 7.43], [-3.27, 8.58, 9.56], [-1.88, 6.2, 9.65], [0.82, 6.24, 9.6], [-0.62, 8.53, 9.61], [-2.06, 7.62, 11.85], [-0.25, 5.82, 11.84], [-3.14, 5.3, 11.8], [4.91, 6.97, 0.85], [3.56, 9.31, 0.86], [0.85, 9.31, 0.84], [2.22, 7.0, 0.84], [6.23, 6.22, 3.04], [4.88, 8.54, 3.04], [2.19, 8.55, 3.03], [3.53, 6.22, 3.03], [2.17, 5.45, 5.23], [6.2, 7.77, 5.22], [3.52, 7.78, 5.23], [4.85, 5.44, 5.23], [0.79, 9.33, 7.44], [2.15, 7.01, 7.43], [4.82, 7.0, 7.42], [3.48, 9.33, 7.42], [2.08, 8.57, 9.64], [3.45, 6.22, 9.66], [6.16, 6.27, 9.59], [4.74, 8.52, 9.61], [3.14, 7.77, 11.8], [6.08, 5.4, 11.94], [2.32, 5.17, 11.8], [6.16, 7.84, 11.65], [3.92, 3.73, 11.76]]}, "notes_on_the_results": {"doubts": ["For F in place of Rh, with one Rh vacancy, at the interface: in this narrow cell it can travel through its periodic image, by a closed row of displaced atoms or by leaving a part of itself behind, which is no lone defect's route. Such forms, and the hops whose proposed paths do so, were set aside. "]}, "run_times": ["search for forms and paths on the learned potential PET-MAD, 23 runs (107 to 156 atoms): 3 to 731 s each on 8 vCPUs (AMD EPYC, Intel Xeon).", "search for forms and paths on the learned potential PET-MAD, 3 runs (155 to 157 atoms): 1,412 to 3,393 s each on 16 vCPUs (AMD EPYC).", "force constants on the learned potential PET-MAD, from which DFT's optimiser starts, 13 runs (155 to 156 atoms): 47 to 190 s each on 8 vCPUs (AMD EPYC, Intel Xeon).", "r²SCAN relaxations of forms, paths and saddles in the DFT code, 16 runs (155 to 156 atoms): 19 to 207 s each on one H100.", "r²SCAN single point, with a search for lower electronic states, in the DFT code, 12 runs (107 to 156 atoms): 44 to 84 s each on one H100.", "PBEsol stresses of the perfect crystal, for its lattice, in the DFT code (1 atoms): 6 s on 16 vCPUs (AMD EPYC).", "PBEsol single point, with a search for lower electronic states, in the DFT code, 9 runs (107 to 156 atoms): 22 to 33 s each on one H100.", "RPBE stresses of the perfect crystal, for its lattice, in the DFT code (1 atoms): 5 s on 16 vCPUs (AMD EPYC).", "RPBE single point, with a search for lower electronic states, in the DFT code, 9 runs (107 to 156 atoms): 24 to 60 s each on one H100.", "PBEsol single point, with a search for lower electronic states, in the DFT code (156 atoms): 402 s on 16 vCPUs (Intel Xeon).", "RPBE single point, with a search for lower electronic states, in the DFT code (156 atoms): 555 s on 16 vCPUs (AMD EPYC).", "r²SCAN relaxations of forms, paths and saddles in the DFT code, 6 runs (107 to 109 atoms): 191 to 1,202 s each on 8 vCPUs (AMD EPYC, Intel Xeon).", "r²SCAN single point, with a search for lower electronic states, in the DFT code (108 atoms): 765 s on 16 vCPUs (Intel Xeon)."]}